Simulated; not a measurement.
{"series": "added HCl, on a rearranged form of amorphous Si₃N₄ with NH₂ and NH", "what_changes": "the coverage", "about": "These values are gathered from the members' own records, and the series may have further members that aren't given here. A pair of members is compared in the methods that have both. The methods disagree on it if two put it in opposite orders, each by more than any stated margin, and it's otherwise too close to tell if one is within that margin. Signs are counted likewise. A percentage is null where the mean size is within the margin. Agreement between methods doesn't show that they're right.", "quantities": [{"quantity": "the mean energy of HCl(g) → HCl(surface, split or whole), in eV", "methods_and_checks": ["r²SCAN+rVV10, on the lowest structures that a search on learned potentials and DFT's relaxations found. A mean or a change counts from the starting surface. RPBE, rev-vdW-DF2 and HSE06 are single points on the r²SCAN+rVV10 structures and lattice, and of those only rev-vdW-DF2 has dispersion. The cell keeps the untreated lattice, so a modified layer can be strained. Energies have no zero-point, thermal or spin–orbit terms, and none is a barrier. These values haven't been checked against measurements. The starting surface is a rearranged form, which a search with nothing added found below the surface as it was first made."], "members": [{"member": "0.9 per nm²", "note": "Back bonds broken in the cell: 1. Added atoms that lie beneath a neighbour, other than H on N, O or a halogen: 0. Atoms other than H, N, O, S and halogens that lie over 1.2 Å from the starting places that they best match: 1 Si (up to 1.5 Å). Still whole: 0 of the 1 HCl. New bonds to the starting surface's terminal groups aren't counted, though those can take part.", "r²SCAN+rVV10": -1.56, "RPBE": -1.01, "rev-vdW-DF2": -1.35, "HSE06": -1.42}, {"member": "1.7 per nm²", "note": "Back bonds broken in the cell: 4 (3 of them to the starting surface's bridging OH, NHₓ or F). Added atoms that lie beneath a neighbour, other than H on N, O or a halogen: 0. Atoms other than H, N, O, S and halogens that lie over 1.2 Å from the starting places that they best match: 1 Si (up to 1.5 Å). Still whole: 0 of the 2 HCl. New bonds among the surface's own atoms: 2 Si–N. New bonds to the starting surface's terminal groups aren't counted, though those can take part.", "r²SCAN+rVV10": -1.76, "RPBE": -1.04, "rev-vdW-DF2": -1.56, "HSE06": -1.51}, {"member": "3.4 per nm²", "note": "Back bonds broken in the cell: 4 (3 of them to the starting surface's bridging OH, NHₓ or F). Added atoms that lie beneath a neighbour, other than H on N, O or a halogen: 0. Atoms other than H, N, O, S and halogens that lie over 1.2 Å from the starting places that they best match: 1 Si (up to 1.5 Å). Still whole: 0 of the 4 HCl. New bonds among the surface's own atoms: 2 Si–N. New bonds to the starting surface's terminal groups aren't counted, though those can take part. Formed, and still on the surface: 2 NH₃ (2 bonded to an atom of the surface).", "r²SCAN+rVV10": -1.46, "RPBE": -0.78, "rev-vdW-DF2": -1.33, "HSE06": -1.18}, {"member": "5.2 per nm²", "note": "Back bonds broken in the cell: 6 (3 of them to the starting surface's bridging OH, NHₓ or F). Added atoms that lie beneath a neighbour, other than H on N, O or a halogen: 0. Atoms other than H, N, O, S and halogens that lie over 1.2 Å from the starting places that they best match: 2 Si (up to 2.5 Å). Still whole: 0 of the 6 HCl. New bonds among the surface's own atoms: 2 Si–N. New bonds to the starting surface's terminal groups aren't counted, though those can take part. Formed, and still on the surface: 2 NH₃ (2 bonded to an atom of the surface).", "r²SCAN+rVV10": -1.36, "RPBE": -0.73, "rev-vdW-DF2": -1.24, "HSE06": -1.09}, {"member": "6.9 per nm²", "note": "Back bonds broken in the cell: 6 (3 of them to the starting surface's bridging OH, NHₓ or F). Added atoms that lie beneath a neighbour, other than H on N, O or a halogen: 0. Atoms other than H, N, O, S and halogens that lie over 1.2 Å from the starting places that they best match: 2 Si (up to 2.6 Å). Still whole: 0 of the 8 HCl. New bonds among the surface's own atoms: 2 Si–N. New bonds to the starting surface's terminal groups aren't counted, though those can take part. Formed, and still on the surface: 2 NH₃ (2 bonded to an atom of the surface) and 1 NH₄⁺.", "r²SCAN+rVV10": -1.23, "RPBE": -0.66, "rev-vdW-DF2": -1.12, "HSE06": -0.98}], "agreement": {"margin": 0.03, "all methods": {"on_each_member's_sign": {"agree": 5, "disagree": 0}, "on_each_pair's_order": {"agree": 8, "disagree": 0, "too_close_to_tell": 2}}, "RPBE against r²SCAN+rVV10": {"on_each_member's_sign": {"agree": 5, "disagree": 0}, "on_each_pair's_order": {"agree": 9, "disagree": 0, "too_close_to_tell": 1}, "mean_difference": 0.63, "mean_absolute_difference_as_percent_of_the_mean_size": 42.7, "mean_absolute_difference_in_changes_between_members_as_percent_of_their_mean_size": 35.7}, "rev-vdW-DF2 against r²SCAN+rVV10": {"on_each_member's_sign": {"agree": 5, "disagree": 0}, "on_each_pair's_order": {"agree": 9, "disagree": 0, "too_close_to_tell": 1}, "mean_difference": 0.154, "mean_absolute_difference_as_percent_of_the_mean_size": 10.4, "mean_absolute_difference_in_changes_between_members_as_percent_of_their_mean_size": 22.2}, "HSE06 against r²SCAN+rVV10": {"on_each_member's_sign": {"agree": 5, "disagree": 0}, "on_each_pair's_order": {"agree": 10, "disagree": 0}, "mean_difference": 0.238, "mean_absolute_difference_as_percent_of_the_mean_size": 16.1, "mean_absolute_difference_in_changes_between_members_as_percent_of_their_mean_size": 23.8}}}, {"quantity": "the rise of the vacuum level over the slab's inside, in eV", "methods_and_checks": ["r²SCAN+rVV10, on the lowest structures that a search on learned potentials and DFT's relaxations found. A mean or a change counts from the starting surface. RPBE, rev-vdW-DF2 and HSE06 are single points on the r²SCAN+rVV10 structures and lattice, and of those only rev-vdW-DF2 has dispersion. The cell keeps the untreated lattice, so a modified layer can be strained. Energies have no zero-point, thermal or spin–orbit terms, and none is a barrier. These values haven't been checked against measurements. The starting surface is a rearranged form, which a search with nothing added found below the surface as it was first made. A rebuilt layer's shift of levels depends on the structure that its search ended in, which all the methods share. In 76 such layers a second search moved it by a mean 22% (0.24 eV) in r²SCAN+rVV10, and by up to 2 eV, with a change of sign. It moved 78 plain overlayers' shifts by a mean 4%, and seven of those by 0.05 to 0.5 eV."], "members": [{"member": "0.9 per nm²", "r²SCAN+rVV10": 0.39, "RPBE": 0.39, "rev-vdW-DF2": 0.38, "HSE06": 0.4}, {"member": "1.7 per nm²", "r²SCAN+rVV10": 0.52, "RPBE": 0.5, "rev-vdW-DF2": 0.49, "HSE06": 0.53}, {"member": "3.4 per nm²", "r²SCAN+rVV10": 1.8, "RPBE": 1.77, "rev-vdW-DF2": 1.74, "HSE06": 1.84}, {"member": "5.2 per nm²", "r²SCAN+rVV10": 1.78, "RPBE": 1.75, "rev-vdW-DF2": 1.71, "HSE06": 1.81}, {"member": "6.9 per nm²", "r²SCAN+rVV10": 1.83, "RPBE": 1.81, "rev-vdW-DF2": 1.75, "HSE06": 1.87}], "agreement": {"margin": 0.03, "all methods": {"on_each_member's_sign": {"agree": 5, "disagree": 0}, "on_each_pair's_order": {"agree": 8, "disagree": 0, "too_close_to_tell": 2}}, "RPBE against r²SCAN+rVV10": {"on_each_member's_sign": {"agree": 5, "disagree": 0}, "on_each_pair's_order": {"agree": 8, "disagree": 0, "too_close_to_tell": 2}, "mean_difference": -0.02, "mean_absolute_difference_as_percent_of_the_mean_size": 1.6, "mean_absolute_difference_in_changes_between_members_as_percent_of_their_mean_size": 1.7}, "rev-vdW-DF2 against r²SCAN+rVV10": {"on_each_member's_sign": {"agree": 5, "disagree": 0}, "on_each_pair's_order": {"agree": 8, "disagree": 0, "too_close_to_tell": 2}, "mean_difference": -0.05, "mean_absolute_difference_as_percent_of_the_mean_size": 4.0, "mean_absolute_difference_in_changes_between_members_as_percent_of_their_mean_size": 4.3}, "HSE06 against r²SCAN+rVV10": {"on_each_member's_sign": {"agree": 5, "disagree": 0}, "on_each_pair's_order": {"agree": 8, "disagree": 0, "too_close_to_tell": 2}, "mean_difference": 0.026, "mean_absolute_difference_as_percent_of_the_mean_size": 2.1, "mean_absolute_difference_in_changes_between_members_as_percent_of_their_mean_size": 2.2}}}, {"quantity": "the energy to take off NH₃(g), in eV", "methods_and_checks": ["r²SCAN+rVV10. Each value is one local removal from the lowest structure that a search found, with ligands from within 5 Å. What stays behind was only relaxed, so a value is an upper bound, and can jump by several eV between members with the atom that was within reach and how well its hole heals. All the methods share those structures, so their agreement doesn't make such a jump a trend in etching. None has been checked against a measurement. RPBE, rev-vdW-DF2 and HSE06 are single points on the r²SCAN+rVV10 structures and lattice, and of those only rev-vdW-DF2 has dispersion. The cell keeps the untreated lattice, so a modified layer can be strained. Energies have no zero-point, thermal or spin–orbit terms, and none is a barrier."], "members": [{"member": "0.9 per nm²", "note": "Bonds cut: 1 Si–N and 1 N–H. It had 2 of its 3 ligands, and took 1 from other atoms. With the rest in its lowest known form it would be 0.98 eV in r²SCAN+rVV10.", "r²SCAN+rVV10": 1.52, "RPBE": 0.84, "rev-vdW-DF2": 1.38, "HSE06": 1.23}, {"member": "1.7 per nm²", "note": "Bonds cut: 1 Si–N and 1 N–H. It had 2 of its 3 ligands, and took 1 from other atoms.", "r²SCAN+rVV10": 1.79, "RPBE": 1.05, "rev-vdW-DF2": 1.64, "HSE06": 1.51}, {"member": "3.4 per nm²", "note": "Bonds cut: 1 Si–N. It had 3 of its 3 ligands already.", "r²SCAN+rVV10": 0.9, "RPBE": 0.36, "rev-vdW-DF2": 0.85, "HSE06": 0.67}, {"member": "5.2 per nm²", "note": "Bonds cut: 1 Si–N. It had 3 of its 3 ligands already.", "r²SCAN+rVV10": 1.48, "RPBE": 1.02, "rev-vdW-DF2": 1.44, "HSE06": 1.31}, {"member": "6.9 per nm²", "note": "Bonds cut: 1 Si–N. It had 3 of its 3 ligands already.", "r²SCAN+rVV10": 1.14, "RPBE": 0.64, "rev-vdW-DF2": 1.09, "HSE06": 0.94}], "agreement": {"margin": 0.03, "all methods": {"on_each_member's_sign": {"agree": 5, "disagree": 0}, "on_each_pair's_order": {"agree": 8, "disagree": 1, "too_close_to_tell": 1}}, "RPBE against r²SCAN+rVV10": {"on_each_member's_sign": {"agree": 5, "disagree": 0}, "on_each_pair's_order": {"agree": 8, "disagree": 1, "too_close_to_tell": 1}, "mean_difference": -0.584, "mean_absolute_difference_as_percent_of_the_mean_size": 42.8, "mean_absolute_difference_in_changes_between_members_as_percent_of_their_mean_size": 34.3}, "rev-vdW-DF2 against r²SCAN+rVV10": {"on_each_member's_sign": {"agree": 5, "disagree": 0}, "on_each_pair's_order": {"agree": 9, "disagree": 1}, "mean_difference": -0.086, "mean_absolute_difference_as_percent_of_the_mean_size": 6.3, "mean_absolute_difference_in_changes_between_members_as_percent_of_their_mean_size": 14.4}, "HSE06 against r²SCAN+rVV10": {"on_each_member's_sign": {"agree": 5, "disagree": 0}, "on_each_pair's_order": {"agree": 9, "disagree": 1}, "mean_difference": -0.234, "mean_absolute_difference_as_percent_of_the_mean_size": 17.1, "mean_absolute_difference_in_changes_between_members_as_percent_of_their_mean_size": 14.8}}}, {"quantity": "the energy to take off SiCl₄(g), in eV", "methods_and_checks": ["r²SCAN+rVV10. Each value is one local removal from the lowest structure that a search found, with ligands from within 5 Å. What stays behind was only relaxed, so a value is an upper bound, and can jump by several eV between members with the atom that was within reach and how well its hole heals. All the methods share those structures, so their agreement doesn't make such a jump a trend in etching. None has been checked against a measurement. RPBE, rev-vdW-DF2 and HSE06 are single points on the r²SCAN+rVV10 structures and lattice, and of those only rev-vdW-DF2 has dispersion. The cell keeps the untreated lattice, so a modified layer can be strained. Energies have no zero-point, thermal or spin–orbit terms, and none is a barrier."], "members": [{"member": "5.2 per nm²", "note": "Bonds cut: 2 Si–N and 1 Si–Cl. It had 2 of its 4 ligands, and took 2 from other atoms.", "r²SCAN+rVV10": 3.9, "RPBE": 1.65, "rev-vdW-DF2": 3.63, "HSE06": 2.8}, {"member": "6.9 per nm²", "note": "Bonds cut: 2 Si–N. It had 2 of its 4 ligands, and took 2 from other atoms.", "r²SCAN+rVV10": 2.72, "RPBE": 0.99, "rev-vdW-DF2": 2.49, "HSE06": 1.91}], "agreement": {"margin": 0.03, "all methods": {"on_each_member's_sign": {"agree": 2, "disagree": 0}, "on_each_pair's_order": {"agree": 1, "disagree": 0}}, "RPBE against r²SCAN+rVV10": {"on_each_member's_sign": {"agree": 2, "disagree": 0}, "on_each_pair's_order": {"agree": 1, "disagree": 0}, "mean_difference": -1.99, "mean_absolute_difference_as_percent_of_the_mean_size": 60.1, "mean_absolute_difference_in_changes_between_members_as_percent_of_their_mean_size": 44.1}, "rev-vdW-DF2 against r²SCAN+rVV10": {"on_each_member's_sign": {"agree": 2, "disagree": 0}, "on_each_pair's_order": {"agree": 1, "disagree": 0}, "mean_difference": -0.25, "mean_absolute_difference_as_percent_of_the_mean_size": 7.6, "mean_absolute_difference_in_changes_between_members_as_percent_of_their_mean_size": 3.4}, "HSE06 against r²SCAN+rVV10": {"on_each_member's_sign": {"agree": 2, "disagree": 0}, "on_each_pair's_order": {"agree": 1, "disagree": 0}, "mean_difference": -0.955, "mean_absolute_difference_as_percent_of_the_mean_size": 28.9, "mean_absolute_difference_in_changes_between_members_as_percent_of_their_mean_size": 24.6}}}]}